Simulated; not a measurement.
{"material": "C2/c PrNbO₄(110) on Fm-3m CdO(100)", "family": "junctions of semiconductors and insulators", "design": {"substrate": "CdO", "film": "PrNbO4", "fit": 1}, "method": "One abrupt interface between two stoichiometric slabs in vacuum, at 0 K, with the film strained to the substrate. Indices are on the axes of each space group's standard setting. Each crystal was relaxed beforehand in r²SCAN+rVV10 in VASP. The learned potential PET-MAD ranked its faces and endings, and with D3 chose the arrangement, and but for magnetic metals and some other magnets set the film's thinning and inner displacements and each slab's far face, which DFT holds as they are. r²SCAN+rVV10 in our DFT code (PAW, 480 eV, dipole correction) relaxed up to 6 Å on each side of the interface, and the same atoms of each slab alone, for up to three pairs of endings. The values are those of the pair with the highest work of separation less the cost of its two cuts, which is the potential's less what the bare slabs gain in DFT. Band edges are those of the unstrained bulk crystals in HSE06, plus any spin–orbit shift from r²SCAN in VASP, lined up by the atoms' potentials in each slab's middle, and followed to the interface along any field there.", "check_against_measurements": {"summary": "The valence offsets were compared with published measurements on 103 pairs, whatever face was measured, and the conduction offsets on 40, many of them derived from measured gaps. They were 0.91 and 0.93 eV off (root mean square). Half of the valence offsets were within 0.38 eV, but 19 missed by over 1 eV, and the worst by 3.9 eV. Sorted afterwards, those with a face that is said to be made neutral by a partly filled plane, or with a warning of a field, did no better than predicting no change, and those with a gap of over 6 eV were about 1.2 eV off. The work and the dipole are unchecked. About a fifth of the library was added after this comparison: most of its magnets, ordered alloys and semimetals, every crystal of over 24 atoms, and those with Pr, Nd or a noble gas.", "properties": {"valence offset": {"bar": "missed, with a mean error in a change of 0.92 eV, against a bar of 0.35 and 1.76 for predicting no change", "least_change_taken_as_resolved": "0.95 eV"}, "conduction offset": {"bar": "missed, with a mean error in a change of 0.70 eV, against a bar of 0.35 and 1.42 for predicting no change", "least_change_taken_as_resolved": "0.95 eV"}}}, "known_limit": "Our DFT code often warns that a k-mesh, which is shifted off Γ, lacks the crystal's symmetry. For 107 bulk crystals with that warning, the HSE06 gaps were within 0.1 eV of VASP's. Its effect on the slabs is untested.", "warnings": ["The 4f electrons of Pr are held in the core, as for a trivalent atom, by pslibrary's PAW files with an added f projector that was set by agreement with VASP.", "In real PrNbO₄, 4f levels can lie inside this gap, which may then be narrower by over 1 eV, with a higher valence edge, and neither code has them.", "Nothing tests how far the two crystals would react in time, or whether this interface could be grown. Other faces, endings or oxygen contents can give very different values."], "caution": "Some of these results are doubtful; see the notes after them.", "substrate": {"formula": "CdO", "space_group": "Fm-3m", "lattice_lengths_A": [4.706, 4.706, 4.706], "face": "(100)", "cells_in_the_ending": 1, "outer_planes_before_relaxing": "CdO, CdO at 2.4 Å", "on_the_relaxed_bare_face": "each element's outermost atom lies at a depth of 0.0 Å for O and 0.0 Å for Cd", "hse06_gap_eV": 0.88, "r2scan_rvv10_gap_without_spin_orbit_coupling_eV": 0.06, "spin_orbit_coupling_included": true, "bare_ionisation_energy_eV": 5.72, "bare_electron_affinity_eV": 4.84}, "film": {"formula": "PrNbO4", "space_group": "C2/c", "lattice_lengths_A": [7.299, 11.378, 5.19], "face": "(110)", "cells_in_the_ending": 1, "outer_planes_before_relaxing": "PrO, O at 0.5 Å, O at 0.8 Å, NbO at 1.4 Å", "on_the_relaxed_bare_face": "each element's outermost atom lies at a depth of 0.0 Å for O, 0.4 Å for Pr and 1.2 Å for Nb", "note": "The lattice lengths are the unstrained crystal's, and the bare levels the strained film's.", "hse06_gap_eV": 5.24, "r2scan_rvv10_gap_without_spin_orbit_coupling_eV": 4.17, "spin_orbit_coupling_included": true, "bare_ionisation_energy_eV": 6.17, "bare_electron_affinity_eV": 0.93}, "fit": "2 cells of PrNbO₄(110) on 6 of CdO(100), with [1-10] along [011], in 66.4 Å² and 216 atoms; the film is strained by +3.5% and −2.1% in the plane and +0.0% along its normal", "values": {"valence_offset_eV": -0.86, "conduction_offset_eV": 3.5, "work_of_separation_J_per_m2": 0.97, "shortest_distance_across_A": 2.27, "interface_dipole_eV": -0.41, "alignment": "straddling (type I), with the lower conduction edge in CdO and the higher valence edge in CdO"}, "standard_errors": {}, "definitions": {"valence_offset_eV": "The film's valence edge less the substrate's.", "conduction_offset_eV": "The film's conduction edge less the substrate's.", "work_of_separation_J_per_m2": "The energy to part the interface into two relaxed slabs, with the film still strained.", "shortest_distance_across_A": "The shortest distance between an atom of the substrate and one of the film.", "interface_dipole_eV": "How far joining raises the film's levels against the substrate's, from where a common vacuum level puts them."}, "search": ["the learned potential PET-MAD, with D3's dispersion, relaxed 32 placings, and has a work of separation of 0.93 J/m² for this one", "CdO ends, before relaxing and in one cell of its face, in CdO, CdO at 2.4 Å", "PrNbO₄ ends, before relaxing and in one cell of its face, in PrO, O at 0.5 Å, O at 0.8 Å, NbO at 1.4 Å", "the potential has no spin, and was given La in place of Pr"], "other_endings": [], "bonding": "shortest distance across 2.27 Å (O–Cd, the film's atom first); contacts within 1.17 times their covalent radii and 0.7 Å of both atoms' shortest: O–Cd 4.5 per nm² at 2.27–2.35 Å, Pr–O 3.0 per nm² at 2.42–2.55 Å, Pr–Cd 1.5 per nm² at 3.08 Å", "structure": {"cell_A": [[-6.655, 0.0, 0.0], [-3.327, -9.982, 0.0], [0.0, 0.0, 56.0]], "symbols": "Cd O Cd O Cd O Cd O Cd O Cd O Cd O Cd O Cd O Cd O Cd O Cd O Cd O Cd O Cd O Cd O Cd O Cd O Cd O Cd O Cd O Cd O Cd O Cd O Cd O Cd O Cd O Cd O Cd O Cd O Cd O Cd O Cd O Cd O Cd O Cd O Cd O Cd O Cd O Cd O Cd O Cd O Cd O Cd O Cd O Cd O Cd O Cd O Cd O Cd O Cd O Cd O Cd O Cd O Cd O Cd O Cd O Cd O Cd O Cd O Pr O O O Nb O O Nb O O O Pr Pr O O O Nb O O Nb O O O Pr Pr O O O Nb O O Nb O O O Pr Pr O O O Nb O O Nb O O O Pr Pr O O O Nb O O Nb O O O Pr Pr O O O Nb O O Nb O O O Pr Pr O O O Nb O O Nb O O O Pr Pr O O O Nb O O Nb O O O Pr", "substrate_atoms": 120, "positions_from_the_learned_potential_A": [[-4.99, -4.99, 6.86], [-6.66, -6.66, 6.85], [-6.66, -6.66, 9.18], [-5.0, -4.99, 9.2], [-4.99, -4.99, 11.53], [-6.65, -6.65, 11.53], [-6.65, -6.65, 13.88], [-4.99, -4.99, 13.88], [-4.99, -4.99, 16.23], [-6.65, -6.65, 16.23], [-6.65, -6.65, 18.58], [-4.99, -4.99, 18.58], [-4.99, -4.99, 20.94], [-6.65, -6.65, 20.94], [-6.65, -6.65, 23.29], [-4.99, -4.99, 23.29], [-5.03, -5.0, 25.62], [-6.67, -6.69, 25.72], [-6.63, -6.57, 28.18], [-4.93, -4.9, 28.02], [-4.99, -1.67, 6.86], [-6.66, -3.33, 6.85], [-6.66, -3.33, 9.18], [-5.0, -1.67, 9.2], [-4.99, -1.66, 11.53], [-6.65, -3.33, 11.53], [-6.65, -3.33, 13.88], [-4.99, -1.66, 13.88], [-4.99, -1.66, 16.23], [-6.65, -3.33, 16.23], [-6.65, -3.33, 18.58], [-4.99, -1.66, 18.58], [-4.99, -1.66, 20.94], [-6.65, -3.33, 20.94], [-6.65, -3.33, 23.29], [-4.99, -1.66, 23.29], [-4.99, -1.66, 25.64], [-6.61, -3.3, 25.66], [-6.69, -3.34, 28.04], [-4.85, -1.81, 28.26], [-8.32, -4.99, 6.86], [-3.33, -6.66, 6.85], [-3.33, -6.66, 9.18], [-1.67, -4.99, 9.2], [-1.66, -4.99, 11.53], [-3.33, -6.65, 11.53], [-3.33, -6.65, 13.88], [-1.66, -4.99, 13.88], [-1.66, -4.99, 16.23], [-3.33, -6.65, 16.23], [-3.33, -6.65, 18.58], [-1.66, -4.99, 18.58], [-1.66, -4.99, 20.94], [-3.33, -6.65, 20.94], [-3.33, -6.65, 23.29], [-1.66, -4.99, 23.29], [-8.27, -5.02, 25.57], [-3.34, -6.67, 25.61], [-3.4, -6.58, 27.85], [-1.7, -5.02, 27.83], [-1.66, -1.67, 6.86], [-3.33, -3.33, 6.85], [-3.33, -3.33, 9.18], [-1.67, -1.67, 9.2], [-1.66, -1.66, 11.53], [-3.33, -3.33, 11.53], [-3.33, -3.33, 13.88], [-1.66, -1.66, 13.88], [-1.66, -1.66, 16.23], [-3.33, -3.33, 16.23], [-3.33, -3.33, 18.58], [-1.66, -1.66, 18.58], [-1.66, -1.66, 20.94], [-3.33, -3.33, 20.94], [-3.33, -3.33, 23.29], [-1.66, -1.66, 23.29], [-1.64, -1.64, 25.57], [-3.34, -3.32, 25.53], [-3.19, -3.35, 27.69], [-1.59, -1.68, 27.84], [-4.99, -8.32, 6.86], [-3.33, -0.0, 6.85], [-3.33, -0.0, 9.18], [-5.0, -8.32, 9.2], [-4.99, -8.32, 11.53], [-3.33, -0.0, 11.53], [-3.33, -0.0, 13.88], [-4.99, -8.32, 13.88], [-4.99, -8.32, 16.23], [-3.33, -0.0, 16.23], [-3.33, -0.0, 18.58], [-4.99, -8.32, 18.58], [-4.99, -8.32, 20.94], [-3.33, -0.0, 20.94], [-3.33, -0.0, 23.29], [-4.99, -8.32, 23.29], [-5.02, -8.32, 25.66], [-3.38, -0.0, 25.75], [-3.27, -0.02, 28.1], [-5.03, -8.24, 28.0], [-8.32, -8.32, 6.86], [-6.66, -0.0, 6.85], [-0.0, -0.0, 9.18], [-8.32, -8.32, 9.2], [-8.32, -8.32, 11.53], [0.0, 0.0, 11.53], [0.0, 0.0, 13.88], [-8.32, -8.32, 13.88], [-8.32, -8.32, 16.23], [0.0, 0.0, 16.23], [0.0, 0.0, 18.58], [-8.32, -8.32, 18.58], [-8.32, -8.32, 20.94], [0.0, 0.0, 20.94], [0.0, 0.0, 23.29], [-8.32, -8.32, 23.29], [-8.31, -8.31, 25.65], [-9.94, -9.95, 25.68], [-0.06, -0.08, 27.97], [-8.53, -8.39, 28.34], [-2.39, -6.11, 48.83], [-5.29, -3.26, 49.15], [-6.74, -6.01, 48.68], [-1.54, -3.91, 48.2], [-5.87, -4.52, 47.96], [-4.21, -5.37, 47.56], [-3.67, -2.25, 46.92], [-1.97, -3.03, 46.6], [-6.39, -3.7, 46.27], [-6.18, -6.54, 45.7], [-2.31, -4.41, 45.42], [-3.79, -6.49, 45.36], [-7.05, -4.98, 44.03], [-3.52, -2.11, 43.98], [-4.61, -4.98, 43.6], [-6.07, -2.75, 43.24], [-3.8, -3.48, 42.77], [-2.1, -4.14, 42.47], [-6.62, -6.11, 41.95], [-4.92, -6.79, 41.65], [-4.32, -2.52, 41.18], [-4.11, -5.27, 40.83], [-6.87, -3.15, 40.43], [-8.32, -5.28, 40.39], [-4.96, -3.75, 39.09], [-6.41, -5.88, 39.04], [-2.51, -3.76, 38.66], [-2.31, -6.52, 38.3], [-1.7, -2.25, 37.83], [-6.65, -2.92, 37.53], [-4.53, -4.89, 37.01], [-2.82, -5.56, 36.72], [-7.21, -6.28, 36.25], [-2.01, -4.05, 35.89], [-3.11, -6.95, 35.55], [-6.22, -4.08, 35.38], [-2.86, -2.63, 34.04], [-4.3, -4.65, 34.04], [-7.11, -2.5, 33.76], [-6.94, -5.3, 33.23], [-4.61, -6.05, 32.83], [-2.87, -6.65, 32.57], [-2.38, -3.75, 31.78], [-7.38, -4.63, 31.45], [-5.15, -5.05, 31.35], [-6.65, -3.2, 30.45], [-7.69, -6.07, 30.36], [-4.33, -2.88, 30.47], [-4.06, -1.12, 48.83], [-3.63, -8.25, 49.15], [-1.75, -1.02, 48.68], [-6.53, -8.9, 48.2], [-4.21, -9.51, 47.96], [-5.87, -0.37, 47.56], [-8.66, -7.24, 46.92], [-6.96, -8.02, 46.6], [-4.72, -8.69, 46.27], [-1.18, -1.55, 45.7], [-7.3, -9.4, 45.42], [-5.45, -1.5, 45.36], [-5.39, -9.97, 44.03], [-8.51, -7.1, 43.98], [-9.6, -9.97, 43.6], [-4.41, -7.74, 43.24], [-8.79, -8.47, 42.77], [-7.09, -9.13, 42.47], [-1.63, -1.12, 41.95], [-6.58, -1.8, 41.65], [-2.65, -7.51, 41.18], [-5.77, -0.28, 40.83], [-5.2, -8.14, 40.43], [-3.33, -0.29, 40.39], [-3.29, -8.74, 39.09], [-1.42, -0.89, 39.04], [-7.51, -8.75, 38.66], [-3.98, -1.53, 38.3], [-6.7, -7.24, 37.83], [-4.99, -7.91, 37.53], [-9.52, -9.88, 37.01], [-4.49, -0.57, 36.72], [-2.22, -1.29, 36.25], [-7.0, -9.04, 35.89], [-4.76, -1.93, 35.49], [-4.59, -9.05, 35.43], [-7.84, -7.48, 34.13], [-9.32, -9.58, 34.05], [-5.43, -7.44, 33.86], [-1.92, -0.37, 33.29], [-6.32, -1.01, 32.92], [-4.66, -1.79, 32.52], [-7.39, -8.69, 32.08], [-5.71, -9.42, 31.66], [-0.18, -0.23, 31.29], [-4.83, -7.86, 31.18], [-2.99, -0.55, 30.33], [-9.14, -8.05, 30.64]], "relaxed_positions_A": [[-4.99, -4.99, 6.86], [-6.66, -6.66, 6.85], [-6.66, -6.66, 9.18], [-5.0, -4.99, 9.2], [-4.99, -4.99, 11.53], [-6.65, -6.65, 11.53], [-6.65, -6.65, 13.88], [-4.99, -4.99, 13.88], [-4.99, -4.99, 16.23], [-6.65, -6.65, 16.23], [-6.65, -6.65, 18.58], [-4.99, -4.99, 18.58], [-4.99, -4.99, 20.94], [-6.65, -6.65, 20.94], [-6.65, -6.65, 23.29], [-4.99, -4.99, 23.29], [-5.03, -5.01, 25.63], [-6.68, -6.69, 25.67], [-6.62, -6.56, 28.28], [-4.93, -4.94, 27.98], [-4.99, -1.67, 6.86], [-6.66, -3.33, 6.85], [-6.66, -3.33, 9.18], [-5.0, -1.67, 9.2], [-4.99, -1.66, 11.53], [-6.65, -3.33, 11.53], [-6.65, -3.33, 13.88], [-4.99, -1.66, 13.88], [-4.99, -1.66, 16.23], [-6.65, -3.33, 16.23], [-6.65, -3.33, 18.58], [-4.99, -1.66, 18.58], [-4.99, -1.66, 20.94], [-6.65, -3.33, 20.94], [-6.65, -3.33, 23.29], [-4.99, -1.66, 23.29], [-4.99, -1.66, 25.67], [-6.61, -3.3, 25.63], [-6.67, -3.34, 28.07], [-4.8, -1.84, 28.22], [-8.32, -4.99, 6.86], [-3.33, -6.66, 6.85], [-3.33, -6.66, 9.18], [-1.67, -4.99, 9.2], [-1.66, -4.99, 11.53], [-3.33, -6.65, 11.53], [-3.33, -6.65, 13.88], [-1.66, -4.99, 13.88], [-1.66, -4.99, 16.23], [-3.33, -6.65, 16.23], [-3.33, -6.65, 18.58], [-1.66, -4.99, 18.58], [-1.66, -4.99, 20.94], [-3.33, -6.65, 20.94], [-3.33, -6.65, 23.29], [-1.66, -4.99, 23.29], [-8.27, -5.02, 25.57], [-3.34, -6.68, 25.59], [-3.4, -6.6, 27.85], [-1.69, -5.0, 27.8], [-1.66, -1.67, 6.86], [-3.33, -3.33, 6.85], [-3.33, -3.33, 9.18], [-1.67, -1.67, 9.2], [-1.66, -1.66, 11.53], [-3.33, -3.33, 11.53], [-3.33, -3.33, 13.88], [-1.66, -1.66, 13.88], [-1.66, -1.66, 16.23], [-3.33, -3.33, 16.23], [-3.33, -3.33, 18.58], [-1.66, -1.66, 18.58], [-1.66, -1.66, 20.94], [-3.33, -3.33, 20.94], [-3.33, -3.33, 23.29], [-1.66, -1.66, 23.29], [-1.63, -1.64, 25.57], [-3.34, -3.32, 25.52], [-3.18, -3.36, 27.7], [-1.57, -1.67, 27.81], [-4.99, -8.32, 6.86], [-3.33, -0.0, 6.85], [-3.33, -0.0, 9.18], [-5.0, -8.32, 9.2], [-4.99, -8.32, 11.53], [-3.33, 0.0, 11.53], [-3.33, 0.0, 13.88], [-4.99, -8.32, 13.88], [-4.99, -8.32, 16.23], [-3.33, 0.0, 16.23], [-3.33, 0.0, 18.58], [-4.99, -8.32, 18.58], [-4.99, -8.32, 20.94], [-3.33, 0.0, 20.94], [-3.33, 0.0, 23.29], [-4.99, -8.32, 23.29], [-5.04, -8.32, 25.66], [-3.39, -0.01, 25.72], [-3.28, -0.03, 28.11], [-5.09, -8.24, 27.95], [-8.32, -8.32, 6.86], [-6.66, -0.0, 6.85], [-0.0, -0.0, 9.18], [-8.32, -8.32, 9.2], [-8.32, -8.32, 11.53], [0.0, 0.0, 11.53], [0.0, 0.0, 13.88], [-8.32, -8.32, 13.88], [-8.32, -8.32, 16.23], [0.0, 0.0, 16.23], [0.0, 0.0, 18.58], [-8.32, -8.32, 18.58], [-8.32, -8.32, 20.94], [0.0, 0.0, 20.94], [0.0, 0.0, 23.29], [-8.32, -8.32, 23.29], [-8.31, -8.31, 25.68], [-9.94, -9.95, 25.67], [-0.08, -0.06, 28.0], [-8.59, -8.38, 28.33], [-2.39, -6.07, 48.73], [-5.29, -3.22, 49.05], [-6.74, -5.97, 48.58], [-1.54, -3.87, 48.1], [-5.87, -4.48, 47.86], [-4.2, -5.33, 47.46], [-3.67, -2.21, 46.82], [-1.97, -2.99, 46.5], [-6.38, -3.66, 46.17], [-6.17, -6.5, 45.6], [-2.31, -4.37, 45.33], [-3.79, -6.45, 45.26], [-7.05, -4.94, 43.93], [-3.52, -2.07, 43.88], [-4.61, -4.94, 43.5], [-6.07, -2.71, 43.14], [-3.8, -3.44, 42.67], [-2.09, -4.1, 42.37], [-6.62, -6.07, 41.85], [-4.92, -6.75, 41.55], [-4.32, -2.48, 41.08], [-4.11, -5.23, 40.73], [-6.86, -3.11, 40.34], [-8.32, -5.24, 40.29], [-4.96, -3.71, 38.99], [-6.41, -5.84, 38.94], [-2.51, -3.72, 38.56], [-2.31, -6.48, 38.2], [-1.7, -2.21, 37.73], [-6.65, -2.88, 37.43], [-4.52, -4.85, 36.91], [-2.82, -5.52, 36.62], [-7.21, -6.24, 36.15], [-2.01, -4.01, 35.79], [-3.12, -6.91, 35.44], [-6.23, -4.04, 35.33], [-2.85, -2.58, 34.01], [-4.3, -4.59, 33.98], [-7.1, -2.51, 33.67], [-6.93, -5.3, 33.18], [-4.59, -6.01, 32.81], [-2.85, -6.62, 32.51], [-2.39, -3.74, 31.73], [-7.39, -4.63, 31.43], [-5.14, -5.06, 31.29], [-6.65, -3.21, 30.4], [-7.7, -6.08, 30.31], [-4.32, -2.85, 30.51], [-4.06, -1.08, 48.73], [-3.63, -8.21, 49.05], [-1.75, -0.98, 48.58], [-6.53, -8.86, 48.1], [-4.21, -9.47, 47.86], [-5.87, -0.33, 47.46], [-8.66, -7.2, 46.82], [-6.96, -7.98, 46.5], [-4.72, -8.65, 46.17], [-1.18, -1.51, 45.6], [-7.3, -9.36, 45.33], [-5.45, -1.46, 45.26], [-5.39, -9.93, 43.93], [-8.51, -7.06, 43.88], [-9.6, -9.93, 43.5], [-4.41, -7.7, 43.14], [-8.79, -8.43, 42.67], [-7.09, -9.09, 42.37], [-1.63, -1.08, 41.85], [-6.58, -1.76, 41.55], [-2.65, -7.47, 41.08], [-5.77, -0.24, 40.73], [-5.2, -8.1, 40.34], [-3.33, -0.25, 40.29], [-3.29, -8.7, 38.99], [-1.42, -0.85, 38.94], [-7.5, -8.71, 38.56], [-3.98, -1.49, 38.2], [-6.69, -7.2, 37.73], [-4.99, -7.87, 37.43], [-9.52, -9.84, 36.91], [-4.48, -0.53, 36.62], [-2.22, -1.25, 36.15], [-7.0, -9.0, 35.79], [-4.78, -1.89, 35.38], [-4.59, -9.02, 35.37], [-7.83, -7.46, 34.09], [-9.32, -9.53, 33.99], [-5.42, -7.46, 33.75], [-1.89, -0.36, 33.24], [-6.31, -0.98, 32.89], [-4.64, -1.75, 32.49], [-7.39, -8.69, 32.04], [-5.71, -9.42, 31.62], [-0.14, -0.24, 31.23], [-4.82, -7.88, 31.05], [-2.99, -0.57, 30.3], [-9.14, -8.06, 30.66]], "largest_force_eV_per_A": 0.028}, "notes_on_the_results": {"warnings": ["r²SCAN all but closes CdO's gap, so its edges are less sure."]}, "run_times": ["structure search with the learned potential PET-MAD and D3 (216 atoms): 402 s on 16 vCPUs (AMD EPYC).", "r²SCAN+rVV10 potentials and edges of a bulk crystal in our DFT code, 2 runs (2 to 12 atoms): 6 to 7 s each on 16 vCPUs (AMD EPYC).", "HSE06 band edges of a bulk crystal in our DFT code (2 atoms): 5 s on 16 vCPUs (AMD EPYC).", "HSE06 band edges of a bulk crystal in our DFT code (12 atoms): 40 s on 16 vCPUs (AMD EPYC).", "r²SCAN+rVV10 relaxation of a slab in our DFT code, 3 runs (96 to 216 atoms): 235 to 2,319 s each on 16 vCPUs (Intel Xeon).", "r²SCAN+rVV10 single point of a slab in our DFT code, 3 runs (96 to 216 atoms): 69 to 435 s each on 16 vCPUs (Intel Xeon)."]}